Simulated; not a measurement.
{"series": "Paramagnetic vanadium as an interstitial, at the charge +2, with S = 3/2", "what_changes": "the host or the site, and with them perhaps the atom that holds the spin", "about": "These values are gathered from the members' own records, and the series may have further members that aren't given here. A pair of members is compared in the methods that have both. The methods disagree on it if two put it in opposite orders, each by more than any stated margin, and it's otherwise too close to tell if one is within that margin. Signs are counted likewise. A percentage is null where the mean size is within the margin. Agreement between methods doesn't show that they're right.", "quantities": [{"quantity": "the isotropic hyperfine coupling of ⁵¹V, in MHz", "methods_and_checks": ["These are calculated by DFT in VASP, in HSE06, a dielectric-dependent PBE0, r²SCAN and PBEsol, all at HSE06's static structure, with no spin–orbit coupling. Even in the hybrids, a small isotropic part can be off by tens of per cent or more for that reason, as each record's tests on radicals show. Each cell has one k-point. For the same spin density a coupling goes as 1/S. Against measured couplings, HSE06's median error in size was 7% for nuclei other than transition-metal guests' own, which passed our check, and 39% for those, which missed it: d³ and d⁵ ions were too small, and the d⁷ and d⁸ ions of Co, Ni and Cu too large."], "members": [{"member": "V_i(+2) in SiGe, ordered as zinc blende (the real alloy is random)", "HSE06": -68.8, "DD-PBE0": -57.0, "PBEsol": -49.6}, {"member": "V_i(+2) in germanium", "HSE06": -74.8, "DD-PBE0": -61.1, "PBEsol": -58.2}, {"member": "V_i(+2) in silicon", "HSE06": -64.7, "DD-PBE0": -54.2, "PBEsol": -44.5}]}, {"quantity": "the net spin in the space that is nearer to the guest than to any other atom, in electrons", "methods_and_checks": ["These are calculated by DFT in VASP, in HSE06, a dielectric-dependent PBE0, r²SCAN and PBEsol, all at HSE06's static structure, with no spin–orbit coupling. Even in the hybrids, a small isotropic part can be off by tens of per cent or more for that reason, as each record's tests on radicals show. Each cell has one k-point. For the same spin density a coupling goes as 1/S. Against measured couplings, HSE06's median error in size was 7% for nuclei other than transition-metal guests' own, which passed our check, and 39% for those, which missed it: d³ and d⁵ ions were too small, and the d⁷ and d⁸ ions of Co, Ni and Cu too large."], "members": [{"member": "V_i(+2) in SiGe, ordered as zinc blende (the real alloy is random)", "HSE06": 2.487, "DD-PBE0": 2.251, "r²SCAN": 2.324, "PBEsol": 1.886}, {"member": "V_i(+2) in germanium", "HSE06": 2.624, "DD-PBE0": 2.449, "r²SCAN": 2.535, "PBEsol": 2.311}, {"member": "V_i(+2) in silicon", "HSE06": 2.402, "DD-PBE0": 2.151, "r²SCAN": 2.209, "PBEsol": 1.684}], "agreement": {"margin": 0.02, "all methods": {"on_each_member's_sign": {"agree": 3, "disagree": 0}, "on_each_pair's_order": {"agree": 3, "disagree": 0}}, "DD-PBE0 against HSE06": {"on_each_member's_sign": {"agree": 3, "disagree": 0}, "on_each_pair's_order": {"agree": 3, "disagree": 0}, "mean_difference": -0.221, "mean_absolute_difference_as_percent_of_the_mean_size": 8.8, "mean_absolute_difference_in_changes_between_members_as_percent_of_their_mean_size": 34.2}, "r²SCAN against HSE06": {"on_each_member's_sign": {"agree": 3, "disagree": 0}, "on_each_pair's_order": {"agree": 3, "disagree": 0}, "mean_difference": -0.148, "mean_absolute_difference_as_percent_of_the_mean_size": 5.9, "mean_absolute_difference_in_changes_between_members_as_percent_of_their_mean_size": 46.8}, "PBEsol against HSE06": {"on_each_member's_sign": {"agree": 3, "disagree": 0}, "on_each_pair's_order": {"agree": 3, "disagree": 0}, "mean_difference": -0.544, "mean_absolute_difference_as_percent_of_the_mean_size": 21.7, "mean_absolute_difference_in_changes_between_members_as_percent_of_their_mean_size": 182.4}}}]}